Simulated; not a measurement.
{"material": "P4/mmm FePt(100) on Cm InGa₃N₄(010) [wurtzite (11-20)]", "family": "metals on semiconductors and insulators", "design": {"substrate": "InGa3N4", "film": "FePt", "fit": 1}, "method": "One abrupt interface between two stoichiometric slabs in vacuum, at 0 K, with the film strained to the substrate. Indices are on the axes of each space group's standard setting. Each crystal was relaxed beforehand in r²SCAN+rVV10 in VASP. The learned potential PET-MAD ranked its faces and endings, and with D3 chose the arrangement, and but for magnetic metals and some other magnets set the film's thinning and inner displacements and each slab's far face, which DFT holds as they are. r²SCAN+rVV10 in our DFT code (PAW, 480 eV, dipole correction) relaxed up to 6 Å on each side of the interface, and the same atoms of each slab alone, for up to three pairs of endings. The values are those of the pair with the highest work of separation less the cost of its two cuts, which is the potential's less what the bare slabs gain in DFT. Band edges are those of the unstrained bulk crystals in HSE06, plus any spin–orbit shift from r²SCAN in VASP, lined up by the atoms' potentials in each slab's middle, and followed to the interface along any field there.", "check_against_measurements": {"summary": "The barriers were compared with published measurements on 249 pairs, whatever face was measured and with a pair's two barriers related by its measured gap, and were 0.45 eV off for electrons and 0.53 for holes (root mean square), with the largest misses on wide gaps. Their differences between two substrates under one metal beat predicting none, though for electrons only narrowly without the gaps of over 5 eV, but those between two metals on one substrate didn't: they were 0.44 eV off against 0.38, though 70% of those measured at 0.2 eV or more had the right sign. The works were compared with those of 62 pairs, mostly from liquid drops on ceramics or glass and then raised by 28% (the median by which the solid metals' calculated surface energies exceed their liquids' measured surface tensions), and were 0.76 J/m² too high on average, most of all on nitrides, SiC and diamond, and their differences were worse than predicting none (1.04 against 0.54 J/m²). The dipole is unchecked. Where two metals' barriers were calculated to differ by 0.65 eV or more, the measured difference was typically a third of that, so a ranking of metals is the calculation's, and may not hold in real contacts. The 25 electron barriers that were calculated at 0.6 eV or less, with 1.5 eV or more for holes, were 0.5 eV too low on average. About a fifth of the library was added after this comparison: most of its magnets, ordered alloys and semimetals, every crystal of over 24 atoms, and those with Pr, Nd or a noble gas. Eleven electron barriers with those metals, seven of them Cr's, were then 0.77 eV off, or 0.43 without Cr on BN, which was 2.2 eV too low. Three more were stopped unfinished.", "properties": {"electron barrier": {"bar": "missed, with an error in a change of substrate of 0.63 eV, against a bar of 0.40 and 1.31 for predicting no change", "least_change_taken_as_resolved": "0.65 eV"}, "hole barrier": {"bar": "missed, with an error in a change of substrate of 0.80 eV, against a bar of 0.40 and 1.71 for predicting no change", "least_change_taken_as_resolved": "0.8 eV"}}, "failed": {"a barrier's change between two metals on one substrate": "an error of 0.44 eV, against a bar of 0.40 and 0.38 for predicting no change", "work of separation": "an error in a change of 1.04 J/m², against a bar of 0.45 and 0.54 for predicting no change"}}, "known_limit": "Against measurements of liquid metals on crystals with a gap, this method's works of separation did worse than predicting no change. They are those of ideal, clean faces, and can be many times the measured ones, above all on diamond, SiC and nitrides. Our DFT code often warns that a k-mesh, which is shifted off Γ, lacks the crystal's symmetry. For 107 bulk crystals with that warning, the HSE06 gaps were within 0.1 eV of VASP's. Its effect on the slabs is untested.", "warnings": ["InGa₃N₄ is a small ordered cell, which stands for a crystal whose mixed atoms are usually disordered. Its gap and band edges may differ from a random one's by a few tenths of an eV.", "Nothing tests how far the two crystals would react in time, or whether this interface could be grown. Other faces, endings or oxygen contents can give very different values."], "substrate": {"formula": "InGa3N4", "space_group": "Cm", "lattice_lengths_A": [12.058, 3.263, 5.677], "face": "(010)", "cells_in_the_ending": 1, "outer_planes_before_relaxing": "InGa₃N₄, InGa₃N₄ at 1.6 Å", "on_the_relaxed_bare_face": "each element's outermost atom lies at a depth of 0.0 Å for N, 0.1 Å for In and 0.4 Å for Ga", "hse06_gap_eV": 2.19, "r2scan_rvv10_gap_without_spin_orbit_coupling_eV": 1.36, "spin_orbit_coupling_included": true, "bare_ionisation_energy_eV": 6.17, "bare_electron_affinity_eV": 3.99}, "film": {"formula": "FePt", "space_group": "P4/mmm", "lattice_lengths_A": [2.727, 2.727, 3.709], "face": "(100)", "cells_in_the_ending": 1, "outer_planes_before_relaxing": "Pt, Fe at 1.4 Å, Pt at 2.7 Å", "on_the_relaxed_bare_face": "each element's outermost atom lies at a depth of 0.0 Å for Pt and 1.2 Å for Fe", "note": "The lattice lengths are the unstrained crystal's, and the bare levels the strained film's.", "bare_work_function_eV": 4.83}, "fit": "6 cells of FePt(100) on 1 of InGa₃N₄(010), with [010] along [001], in 60.5 Å² and 172 atoms; the film is strained by +4.1% and −4.2% in the plane and +0.0% along its normal", "values": {"electron_barrier_eV": 0.6, "hole_barrier_eV": 1.59, "work_of_separation_J_per_m2": 2.54, "shortest_distance_across_A": 2.05, "interface_dipole_eV": 0.24}, "standard_errors": {}, "definitions": {"electron_barrier_eV": "The substrate's conduction edge less the Fermi level.", "hole_barrier_eV": "The Fermi level less the substrate's valence edge.", "work_of_separation_J_per_m2": "The energy to part the interface into two relaxed slabs, with the film still strained.", "shortest_distance_across_A": "The shortest distance between an atom of the substrate and one of the film.", "interface_dipole_eV": "How far joining raises the film's levels against the substrate's, from where a common vacuum level puts them."}, "search": ["the learned potential PET-MAD, with D3's dispersion, relaxed 32 placings of 2 pairs of endings, and has a work of separation of 2.30 J/m² for this one", "InGa₃N₄ ends, before relaxing and in one cell of its face, in InGa₃N₄, InGa₃N₄ at 1.6 Å", "FePt ends, before relaxing and in one cell of its face, in Pt, Fe at 1.4 Å, Pt at 2.7 Å", "InGa₃N₄'s indices are on its ordered cell's axes, and its (010) is the (11-20) face of its parent wurtzite", "FePt's (100) is (110) on the fcc-like axes that are often used for it", "the potential has no spin, and was given Cr in place of Fe", "in the search, ferromagnetic FePt kept its bulk's structure throughout"], "other_endings": ["in the same DFT with FePt ending in Fe, Pt at 1.4 Å, Fe at 2.7 Å, which ranks 0.66 J/m² behind: electron barrier 0.28 eV, hole barrier 1.91 eV, dipole −0.37 eV and work of separation 1.66 J/m², with a bare work function of 3.90 eV for FePt and Fe–N nearest across (its joined cell's furthest atom, of In, moved 1.16 Å; less sure, for charge in r²SCAN's own bands, the start of a reaction or of mixing and an unsettled relaxation)"], "bonding": "shortest distance across 2.05 Å (Pt–N, the film's atom first); contacts within 1.17 times their covalent radii and 0.7 Å of both atoms' shortest: Pt–N 6.6 per nm² at 2.05–2.24 Å, Pt–Ga 5.0 per nm² at 2.40–2.54 Å, Pt–In 3.3 per nm² at 2.71–2.75 Å, Fe–In 1.7 per nm² at 3.09 Å", "structure": {"cell_A": [[5.677, 0.0, 0.0], [0.051, 10.665, 0.0], [0.0, 0.0, 50.4]], "symbols": "In Ga Ga Ga N N N N In Ga Ga Ga N N N N In Ga Ga Ga N N N N In Ga Ga Ga N N N N In Ga Ga Ga N N N N In Ga Ga Ga N N N N In Ga Ga Ga N N N N In Ga Ga Ga N N N N In Ga Ga Ga N N N N In Ga Ga Ga N N N N In Ga Ga Ga N N N N In Ga Ga Ga N N N N In Ga Ga Ga N N N N In Ga Ga Ga N N N N Fe Pt Fe Pt Fe Pt Fe Pt Fe Pt Fe Pt Fe Pt Fe Pt Fe Pt Fe Pt Fe Pt Fe Pt Fe Pt Fe Pt Fe Pt Fe Pt Fe Pt Fe Pt Fe Pt Fe Pt Fe Pt Fe Pt Fe Pt Fe Pt Fe Pt Fe Pt Fe Pt Fe Pt Fe Pt Fe Pt", "substrate_atoms": 112, "positions_from_the_learned_potential_A": [[2.76, 5.26, 7.49], [1.18, 2.55, 7.79], [2.64, 10.59, 7.76], [1.16, 7.87, 7.84], [2.9, 3.23, 7.55], [0.99, 0.77, 7.34], [2.8, 8.75, 7.68], [0.87, 6.09, 7.5], [5.63, 0.02, 9.01], [3.83, 8.04, 9.15], [5.7, 5.36, 9.08], [3.82, 2.66, 9.13], [5.69, 8.57, 9.21], [3.92, 6.1, 9.04], [0.02, 3.35, 9.14], [3.65, 0.7, 9.16], [2.88, 5.35, 10.74], [0.97, 2.7, 10.81], [2.79, 0.01, 10.8], [0.98, 7.96, 10.82], [2.87, 3.22, 10.79], [1.02, 0.77, 10.72], [2.85, 8.67, 10.8], [0.86, 6.0, 10.76], [0.0, 0.0, 12.4], [3.82, 8.04, 12.4], [5.67, 5.35, 12.4], [3.78, 2.62, 12.4], [0.04, 8.54, 12.4], [3.91, 6.12, 12.4], [5.66, 3.35, 12.4], [3.67, 0.67, 12.4], [2.87, 5.33, 14.04], [0.95, 2.71, 14.04], [2.81, 0.02, 14.04], [0.97, 7.96, 14.04], [2.86, 3.21, 14.04], [1.05, 0.78, 14.04], [2.85, 8.68, 14.04], [0.86, 6.0, 14.04], [0.0, 0.0, 15.67], [3.82, 8.04, 15.67], [5.67, 5.35, 15.67], [3.78, 2.62, 15.67], [0.04, 8.54, 15.67], [3.91, 6.12, 15.67], [5.66, 3.35, 15.67], [3.67, 0.67, 15.67], [2.87, 5.33, 17.3], [0.95, 2.71, 17.3], [2.81, 0.02, 17.3], [0.97, 7.96, 17.3], [2.86, 3.21, 17.3], [1.05, 0.78, 17.3], [2.85, 8.68, 17.3], [0.86, 6.0, 17.3], [0.0, 0.0, 18.93], [3.82, 8.04, 18.93], [5.67, 5.35, 18.93], [3.78, 2.62, 18.93], [0.04, 8.54, 18.93], [3.91, 6.12, 18.93], [5.66, 3.35, 18.93], [3.67, 0.67, 18.93], [2.87, 5.33, 20.56], [0.95, 2.71, 20.56], [2.81, 0.02, 20.56], [0.97, 7.96, 20.56], [2.86, 3.21, 20.56], [1.05, 0.78, 20.56], [2.85, 8.68, 20.56], [0.86, 6.0, 20.56], [0.0, 0.0, 22.19], [3.82, 8.04, 22.19], [5.67, 5.35, 22.19], [3.78, 2.62, 22.19], [0.04, 8.54, 22.19], [3.91, 6.12, 22.19], [5.66, 3.35, 22.19], [3.67, 0.67, 22.19], [2.87, 5.33, 23.83], [0.95, 2.71, 23.83], [2.81, 0.02, 23.83], [0.97, 7.96, 23.83], [2.86, 3.21, 23.83], [1.05, 0.78, 23.83], [2.85, 8.68, 23.83], [0.86, 6.0, 23.83], [0.01, 0.0, 25.48], [3.83, 8.04, 25.43], [5.65, 5.35, 25.42], [3.79, 2.62, 25.41], [0.06, 8.54, 25.46], [3.88, 6.11, 25.5], [5.66, 3.34, 25.42], [3.67, 0.66, 25.48], [2.79, 5.36, 27.15], [0.97, 2.68, 27.03], [2.82, 0.02, 27.15], [1.02, 8.01, 27.1], [2.82, 3.25, 26.99], [1.05, 0.76, 27.13], [2.9, 8.68, 27.07], [0.82, 6.06, 27.03], [0.04, 0.14, 28.87], [3.93, 8.02, 28.62], [5.6, 5.26, 28.51], [3.89, 2.65, 28.44], [0.1, 8.63, 28.68], [3.85, 6.07, 28.84], [5.65, 3.33, 28.55], [3.68, 0.78, 28.73], [4.81, 0.12, 43.06], [0.59, 9.0, 41.7], [4.81, 0.12, 40.33], [0.59, 9.0, 38.97], [4.81, 0.12, 37.6], [0.59, 9.0, 36.24], [4.81, 0.12, 34.87], [0.59, 9.0, 33.51], [4.81, 0.12, 32.15], [0.59, 9.0, 30.78], [4.84, 7.23, 43.06], [0.58, 5.45, 41.7], [4.84, 7.23, 40.33], [0.58, 5.45, 38.97], [4.84, 7.23, 37.6], [0.58, 5.45, 36.24], [4.84, 7.23, 34.87], [0.58, 5.45, 33.51], [4.84, 7.23, 32.15], [0.58, 5.45, 30.78], [4.82, 3.67, 43.06], [0.56, 1.89, 41.7], [4.82, 3.67, 40.33], [0.56, 1.89, 38.97], [4.82, 3.67, 37.6], [0.56, 1.89, 36.24], [4.82, 3.67, 34.87], [0.56, 1.89, 33.51], [4.82, 3.67, 32.15], [0.56, 1.89, 30.78], [1.97, 0.12, 43.06], [3.43, 9.0, 41.7], [1.97, 0.12, 40.33], [3.43, 9.0, 38.97], [1.97, 0.12, 37.6], [3.43, 9.0, 36.24], [1.97, 0.12, 34.87], [3.43, 9.0, 33.51], [1.97, 0.12, 32.15], [3.43, 9.0, 30.78], [2.0, 7.23, 43.06], [3.41, 5.45, 41.7], [2.0, 7.23, 40.33], [3.41, 5.45, 38.97], [2.0, 7.23, 37.6], [3.41, 5.45, 36.24], [2.0, 7.23, 34.87], [3.41, 5.45, 33.51], [2.0, 7.23, 32.15], [3.41, 5.45, 30.78], [1.99, 3.67, 43.06], [3.4, 1.89, 41.7], [1.99, 3.67, 40.33], [3.4, 1.89, 38.97], [1.99, 3.67, 37.6], [3.4, 1.89, 36.24], [1.99, 3.67, 34.87], [3.4, 1.89, 33.51], [1.99, 3.67, 32.15], [3.4, 1.89, 30.78]], "relaxed_positions_A": [[2.76, 5.26, 7.49], [1.18, 2.55, 7.79], [2.64, 10.59, 7.76], [1.16, 7.87, 7.84], [2.9, 3.23, 7.55], [0.99, 0.77, 7.34], [2.8, 8.75, 7.68], [0.87, 6.09, 7.5], [5.63, 0.02, 9.01], [3.83, 8.04, 9.15], [5.7, 5.36, 9.08], [3.82, 2.66, 9.13], [5.69, 8.57, 9.21], [3.92, 6.1, 9.04], [0.02, 3.35, 9.14], [3.65, 0.7, 9.16], [2.88, 5.35, 10.74], [0.97, 2.7, 10.81], [2.79, 0.01, 10.8], [0.98, 7.96, 10.82], [2.87, 3.22, 10.79], [1.02, 0.77, 10.72], [2.85, 8.67, 10.8], [0.86, 6.0, 10.76], [0.0, 0.0, 12.4], [3.82, 8.04, 12.4], [5.67, 5.35, 12.4], [3.78, 2.62, 12.4], [0.04, 8.54, 12.4], [3.91, 6.12, 12.4], [5.66, 3.35, 12.4], [3.67, 0.67, 12.4], [2.87, 5.33, 14.04], [0.95, 2.71, 14.04], [2.81, 0.02, 14.04], [0.97, 7.96, 14.04], [2.86, 3.21, 14.04], [1.05, 0.78, 14.04], [2.85, 8.68, 14.04], [0.86, 6.0, 14.04], [0.0, 0.0, 15.67], [3.82, 8.04, 15.67], [5.67, 5.35, 15.67], [3.78, 2.62, 15.67], [0.04, 8.54, 15.67], [3.91, 6.12, 15.67], [5.66, 3.35, 15.67], [3.67, 0.67, 15.67], [2.87, 5.33, 17.3], [0.95, 2.71, 17.3], [2.81, 0.02, 17.3], [0.97, 7.96, 17.3], [2.86, 3.21, 17.3], [1.05, 0.78, 17.3], [2.85, 8.68, 17.3], [0.86, 6.0, 17.3], [0.0, 0.0, 18.93], [3.82, 8.04, 18.93], [5.67, 5.35, 18.93], [3.78, 2.62, 18.93], [0.04, 8.54, 18.93], [3.91, 6.12, 18.93], [5.66, 3.35, 18.93], [3.67, 0.67, 18.93], [2.87, 5.33, 20.56], [0.95, 2.71, 20.56], [2.81, 0.02, 20.56], [0.97, 7.96, 20.56], [2.86, 3.21, 20.56], [1.05, 0.78, 20.56], [2.85, 8.68, 20.56], [0.86, 6.0, 20.56], [0.0, 0.0, 22.19], [3.82, 8.04, 22.19], [5.67, 5.35, 22.19], [3.78, 2.62, 22.19], [0.04, 8.54, 22.19], [3.91, 6.12, 22.19], [5.66, 3.35, 22.19], [3.67, 0.67, 22.19], [2.87, 5.33, 23.83], [0.95, 2.71, 23.83], [2.81, 0.02, 23.83], [0.97, 7.96, 23.83], [2.86, 3.21, 23.83], [1.05, 0.78, 23.83], [2.85, 8.68, 23.83], [0.86, 6.0, 23.83], [0.02, 0.01, 25.52], [3.84, 8.05, 25.43], [5.66, 5.36, 25.44], [3.8, 2.62, 25.4], [0.06, 8.55, 25.44], [3.9, 6.12, 25.48], [5.66, 3.34, 25.43], [3.68, 0.67, 25.46], [2.83, 5.39, 27.15], [0.99, 2.68, 27.03], [2.83, 0.02, 27.13], [1.0, 8.0, 27.08], [2.83, 3.28, 26.97], [1.07, 0.77, 27.18], [2.87, 8.68, 27.05], [0.84, 6.05, 27.05], [0.13, 0.17, 29.0], [3.89, 8.07, 28.63], [5.68, 5.31, 28.61], [3.91, 2.65, 28.39], [0.04, 8.68, 28.59], [3.92, 6.12, 28.77], [5.66, 3.35, 28.54], [3.76, 0.78, 28.64], [4.71, 0.17, 43.04], [0.49, 9.06, 41.68], [4.71, 0.17, 40.32], [0.49, 9.06, 38.95], [4.71, 0.17, 37.59], [0.49, 9.06, 36.22], [4.77, 0.22, 34.88], [0.51, 9.11, 33.46], [4.88, 0.15, 31.95], [0.46, 8.72, 30.67], [4.74, 7.28, 43.04], [0.47, 5.5, 41.68], [4.74, 7.28, 40.32], [0.47, 5.5, 38.95], [4.74, 7.28, 37.59], [0.47, 5.5, 36.22], [4.74, 7.29, 34.79], [0.46, 5.35, 33.57], [4.76, 7.27, 32.29], [0.63, 5.57, 30.92], [4.72, 3.73, 43.04], [0.46, 1.95, 41.68], [4.72, 3.73, 40.32], [0.46, 1.95, 38.95], [4.72, 3.73, 37.59], [0.46, 1.95, 36.22], [4.67, 3.67, 34.87], [0.47, 2.07, 33.34], [4.55, 3.75, 31.98], [0.44, 2.43, 30.54], [1.87, 0.17, 43.04], [3.33, 9.06, 41.68], [1.87, 0.17, 40.32], [3.33, 9.06, 38.95], [1.87, 0.17, 37.59], [3.33, 9.06, 36.22], [1.82, 0.22, 34.88], [3.34, 9.25, 33.52], [1.62, 0.17, 31.88], [3.28, 8.99, 30.83], [1.9, 7.28, 43.04], [3.31, 5.5, 41.68], [1.9, 7.28, 40.32], [3.31, 5.5, 38.95], [1.9, 7.28, 37.59], [3.31, 5.5, 36.22], [1.9, 7.29, 34.8], [3.3, 5.46, 33.49], [1.95, 7.31, 32.25], [3.43, 5.73, 30.72], [1.88, 3.73, 43.04], [3.3, 1.95, 41.68], [1.88, 3.73, 40.32], [3.3, 1.95, 38.95], [1.88, 3.73, 37.59], [3.3, 1.95, 36.22], [1.93, 3.67, 34.88], [3.28, 1.81, 33.36], [2.13, 3.71, 31.93], [3.27, 1.6, 30.61]], "largest_force_eV_per_A": 0.053}, "run_times": ["structure search with the learned potential PET-MAD and D3 (172 atoms): 588 s on 16 vCPUs (AMD EPYC).", "r²SCAN+rVV10 potentials and edges of a bulk crystal in our DFT code (8 atoms): 13 s on 16 vCPUs (AMD EPYC).", "HSE06 band edges of a bulk crystal in our DFT code (8 atoms): 9 s on 16 vCPUs (Intel Xeon).", "r²SCAN+rVV10 relaxation of a slab in our DFT code, 9 runs (60 to 172 atoms): 175 to 4,503 s each on 16 vCPUs (AMD EPYC, Intel Xeon).", "r²SCAN+rVV10 single point of a slab in our DFT code, 5 runs (60 to 172 atoms): 74 to 725 s each on 16 vCPUs (AMD EPYC, Intel Xeon)."]}